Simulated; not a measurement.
{"property": "nucleation of a metal on a surface: a small cluster, flat against heaped", "metal": "Pd", "atoms": 2, "substrate": "bare TiN(100)", "series": ["Pd clusters on bare TiN(100), by the number of atoms", "Clusters of 2 atoms on bare TiN(100), by the metal", "Clusters of 2 Pd atoms, by the substrate"], "slab": "The slab was cut from the bulk crystal, with 4 atomic layers. The lowest 2 are held at the bulk's places. Its cell has 104 atoms. ", "method": "Plane-wave PAW DFT, with a dipole correction, a 3×3 k-mesh and 0.15 eV of Gaussian smearing, from which the energies are extrapolated to none. r²SCAN+rVV10 (cutoff 510 eV) chose the structures. RPBE (510 eV) and PBEsol (510 eV) relaxed those again wherever they give a value, with no wider search. All are on r²SCAN+rVV10's lattice. In the DFT code each final energy had a search for lower electronic states with collinear spins, which doesn't try every magnetic order. There is no spin–orbit, zero-point or thermal term, and no vibrations were calculated. The free atom is in each method's lowest state, which needn't be the real atom's.", "search": "The learned potentials PET-MAD-S v1.6.0 and PET-OMat-S v1.0.0 (with D3) and a third one relaxed 350 random, grown and altered starts, and any that split or came within 4.3 Å of its periodic image was dropped. r²SCAN+rVV10 at 450 eV on a 2×2 k-mesh shifted off Γ began to relax 10 of their low structures, and went on with 6, of which 2 had the full settings. A potential also chose some of the relaxations' steps, but every structure here ends on DFT's own forces (at most 0.06 eV/Å, or 0.08 in the other relaxed methods).", "definitions": "A cluster is heaped if an atom sits on top of others, or stands over 1.2 Å above one and clearly further from the slab, so an upright one counts. Any other is called flat, and can be tilted, puckered or even three-dimensional. Either may be a saddle. One under which a bond of the slab has parted counts apart, as reacted. Reactions, alloying and defects weren't searched for. But for their difference, the energies are of the lower of flat and heaped, and a positive binding is a gain.", "known_errors": "This method missed our own marks against measurements. In r²SCAN+rVV10, dimers' binding on metals had a median error of 47% (0.09 eV; always guessing the measured median gives 34%), too strong in 6 of 14, with the right sign in 10 of 11 changes over 0.1 eV. Lone atoms' binding, nearly all on metals, had a median error of 26% (0.53 eV; always guessing the measured median gives 15%), too strong in 21 of 26, with the right sign in 48 of 62 changes over 0.1 eV. Whether the flat cluster of six is the lower gave the observed wetting in 50 of 59 pairs, and wrongly said 'wets' in 9 and 'does not wet' in 0, while guessing that metals alone are wetted gets 50. No nitride, silica or passivated face was among these. A search of twice the effort from another seed, on 25 random pairs of this sort, ended over 0.1 eV lower for 8 of 129 structures and as much higher for 1 (by at most 1.2 eV, or 11% of that one's binding against free atoms). It found 6 forms that the first hadn't, and missed 3. With a denser mesh (and a metal one layer thicker) or a wider sheet, the binding per atom of 12 clusters of four against free atoms moved by at most 0.09 eV (2%). Heaped less flat moved by at most 0.11 eV (10% of its mean size), but for one case whose new search missed the lowest heap, by 2.0 eV.", "doubts": ["Bulk Pd is magnetic in r²SCAN+rVV10 and RPBE, which the real metal isn't.", "Some of these results are doubtful; see the notes after them."], "energies_eV": {"binding per atom, against lone adatoms": {"r²SCAN+rVV10": 0.32, "RPBE": 0.24, "PBEsol": 0.36}, "binding of the last atom, against a lone adatom": {"r²SCAN+rVV10": 0.65, "RPBE": 0.48, "PBEsol": 0.71}, "energy per atom over the bulk metal": {"r²SCAN+rVV10": 1.28, "RPBE": 1.0, "PBEsol": 1.27}, "binding per atom, against free atoms": {"r²SCAN+rVV10": 3.16, "RPBE": 2.09, "PBEsol": 3.17}}, "agreement_on_the_sign": {"binding per atom, against lone adatoms": "all 3 methods agree"}, "forms_not_found": {"heaped": "Of the heaped structures that r²SCAN+rVV10 followed, 2 became flat."}, "structures_in_r²SCAN+rVV10": {"surface_cell_ang": [[10.77, 0.0], [0.0, 10.77]], "flat": {"shape": "a line", "raised_atoms": 0, "distances_between_neighbours_ang": [2.65], "each_atom's_nearest_in_the_slab_ang": ["N 2.04", "N 2.04"], "heights_over_the_clean_slab's_highest_atom_but_H_ang": [1.91, 1.91], "largest_move_of_a_slab_atom_but_H_ang": 0.13, "bader_charge_e": -0.65, "atoms'_Hirshfeld_moments_muB": [0.0, 0.0], "moment_of_the_cell_muB": 0.0, "work_function_eV": 3.53, "binding_within_the_cluster_lifted_off_and_frozen_eV": 1.41, "binding_of_that_frozen_cluster_to_the_slab_eV": 4.9, "distance_to_its_periodic_image_ang": 8.7, "atoms_from_its_middle_ang": ["Pd 0.74 1.10 0.00", "Pd -0.74 -1.10 0.00"], "nearest_slab_atoms_ang": ["N -0.85 -1.27 -2.03", "N 0.87 1.30 -2.03", "Ti 1.29 -0.85 -1.96", "Ti -1.28 0.87 -1.96", "Ti -2.91 -1.66 -2.04", "Ti -0.42 -3.33 -2.04", "Ti 2.93 1.69 -2.04", "Ti 0.43 3.35 -2.04"]}}, "lone_adatom": {"binding_against_the_free_atom_eV": {"r²SCAN+rVV10": 2.83, "RPBE": 1.85, "PBEsol": 2.82}, "in_r²SCAN+rVV10": {"each_atom's_nearest_in_the_slab_ang": ["N 2.02"], "heights_over_the_clean_slab's_highest_atom_but_H_ang": [1.9], "largest_move_of_a_slab_atom_but_H_ang": 0.11, "bader_charge_e": -0.35, "atoms'_Hirshfeld_moments_muB": [0.2], "moment_of_the_cell_muB": 0.5, "work_function_eV": 3.16}}, "free_atom's_unpaired_electrons": {"r²SCAN+rVV10": 0.0, "RPBE": 0.0, "PBEsol": 0.0}, "bulk_metal_cohesive_energy_eV": {"r²SCAN+rVV10": 4.44, "RPBE": 3.09, "PBEsol": 4.44}, "clean_slab_in_r²SCAN+rVV10": {"work_function_eV": 2.77}, "notes_on_the_results": {"doubts": ["The program questioned the state or energy of the lone adatom in r²SCAN+rVV10 (unconfirmed_state)."]}, "run_times": ["relaxations with a learned potential, and not DFT, 4 runs (105 to 106 atoms): 1 to 9 s each on one shared H100.", "search for a cluster's structures on the learned potential PET-MAD-S v1.6.0, 2 runs (105 to 106 atoms): 156 to 341 s each on 8 vCPUs (Intel Xeon).", "search for a cluster's structures on the learned potential PET-OMat-S v1.0.0, 2 runs (105 to 106 atoms): 139 to 350 s each on 8 vCPUs (AMD EPYC, Intel Xeon).", "r²SCAN+rVV10 points of a first look at a cluster, in the DFT code, 3 runs (105 to 106 atoms): 105 to 206 s each on 8 vCPUs (AMD EPYC, AMD EPYC 9755, Intel Xeon).", "r²SCAN+rVV10 points of a first look at a cluster (first steps chosen on PET-MAD-S v1.6.0, corrected to them), in the DFT code, 6 runs (105 to 106 atoms): 117 to 258 s each on 8 vCPUs (AMD EPYC, AMD EPYC 9755, Intel Xeon).", "r²SCAN+rVV10 points of a first look at a cluster (first steps chosen on PET-OMat-S v1.0.0, corrected to them), in the DFT code, 9 runs (105 to 106 atoms): 107 to 549 s each on 8 vCPUs (AMD EPYC, AMD EPYC 9755, Intel Xeon).", "r²SCAN+rVV10 points that relax a cluster (first steps chosen on PET-OMat-S v1.0.0, corrected to them), in the DFT code, 5 runs (105 to 106 atoms): 590 to 1,908 s each on 8 vCPUs (AMD EPYC, AMD EPYC 9755).", "r²SCAN+rVV10 points that relax a cluster (first steps chosen on PET-MAD-S v1.6.0, corrected to them), in the DFT code, 2 runs (106 atoms): 153 to 198 s each on 8 vCPUs (AMD EPYC).", "r²SCAN+rVV10 points that relax a cluster, with the search for lower states (first steps chosen on PET-MAD-S v1.6.0, corrected to them), in the DFT code, 3 runs (105 to 106 atoms): 674 to 3,893 s each on 32 vCPUs (Intel Xeon).", "r²SCAN+rVV10 points that relax a cluster, with the search for lower states (first steps chosen on PET-OMat-S v1.0.0, corrected to them), in the DFT code (106 atoms): 1,166 s on 32 vCPUs (Intel Xeon).", "RPBE points that relax a cluster, with the search for lower states (first steps chosen on PET-MAD-S v1.6.0, corrected to them), in the DFT code, 2 runs (105 to 106 atoms): 568 to 936 s each on 32 vCPUs (AMD EPYC 9755, Intel Xeon).", "PBEsol points that relax a cluster, with the search for lower states (first steps chosen on PET-MAD-S v1.6.0, corrected to them), in the DFT code, 2 runs (105 to 106 atoms): 374 to 548 s each on 32 vCPUs (Intel Xeon).", "r²SCAN+rVV10 single points of a cluster lifted off its slab, with the search for lower states, in the DFT code (2 atoms): 73 s on 8 vCPUs (AMD EPYC 9755).", "r²SCAN+rVV10 relaxation of a clean slab (104 atoms): 848 s on 16 vCPUs (AMD EPYC).", "test of whether clusters break a slab's bonds, on the learned potential PET-MAD-S v1.6.0 (108 atoms): 185 s on 4 vCPUs (AMD EPYC).", "test of whether clusters break a slab's bonds, on the learned potential PET-OMat-S v1.0.0 (108 atoms): 122 s on 4 vCPUs (AMD EPYC).", "drawing of a cluster's random starts, 14 runs (105 to 110 atoms): 1 to 3 s each on 4 vCPUs (AMD EPYC, Intel Xeon).", "RPBE relaxation of a clean slab, 2 runs (104 atoms): 47 to 375 s each on 16 vCPUs (AMD EPYC).", "PBEsol relaxation of a clean slab, 2 runs (104 atoms): 39 to 333 s each on 16 vCPUs (AMD EPYC).", "r²SCAN+rVV10 single point of a clean slab, with the search for lower states, in the DFT code (104 atoms): 805 s on 16 vCPUs (AMD EPYC).", "r²SCAN+rVV10 states of a free atom in the DFT code (1 atoms): 108 s on 8 vCPUs (AMD EPYC).", "r²SCAN+rVV10 relaxation of a bulk metal in the DFT code (1 atoms): 13 s on 8 vCPUs (AMD EPYC).", "RPBE single point of a clean slab, with the search for lower states, in the DFT code (104 atoms): 346 s on 16 vCPUs (AMD EPYC).", "RPBE states of a free atom in the DFT code (1 atoms): 17 s on 8 vCPUs (AMD EPYC).", "RPBE relaxation of a bulk metal in the DFT code (1 atoms): 14 s on 8 vCPUs (AMD EPYC).", "PBEsol single point of a clean slab, with the search for lower states, in the DFT code (104 atoms): 349 s on 16 vCPUs (AMD EPYC).", "PBEsol states of a free atom in the DFT code (1 atoms): 21 s on 8 vCPUs (AMD EPYC).", "PBEsol relaxation of a bulk metal in the DFT code (1 atoms): 9 s on 8 vCPUs (AMD EPYC)."]}